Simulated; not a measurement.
{"material": "I4₁/amd WB(112) on Pnma LaAsTe(101)", "family": "metals on semiconductors and insulators", "design": {"substrate": "LaAsTe", "film": "WB", "fit": 1}, "method": "One abrupt interface between two stoichiometric slabs in vacuum, at 0 K, with the film strained to the substrate. Indices are on the axes of each space group's standard setting. Each crystal was relaxed beforehand in r²SCAN+rVV10 in VASP. The learned potential PET-MAD ranked its faces and endings, and with D3 chose the arrangement, and but for magnetic metals and some other magnets set the film's thinning and inner displacements and each slab's far face, which DFT holds as they are. r²SCAN+rVV10 in our DFT code (PAW, 480 eV, dipole correction) relaxed up to 6 Å on each side of the interface, and the same atoms of each slab alone, for up to three pairs of endings. The values are those of the pair with the highest work of separation less the cost of its two cuts, which is the potential's less what the bare slabs gain in DFT. Band edges are those of the unstrained bulk crystals in HSE06, plus any spin–orbit shift, lined up by the atoms' potentials in each slab's middle, and followed to the interface along any field there. The spin–orbit shifts of LaAsTe are HSE06's own, on that build. They're how far the whole zone's edges move, against the mean potential, when the coupling is turned on.", "check_against_measurements": {"summary": "The barriers were compared with published measurements on 249 pairs, whatever face was measured and with a pair's two barriers related by its measured gap, and were 0.45 eV off for electrons and 0.53 for holes (root mean square), with the largest misses on wide gaps. Their differences between two substrates under one metal beat predicting none, though for electrons only narrowly without the gaps of over 5 eV, but those between two metals on one substrate didn't: they were 0.44 eV off against 0.38, though 70% of those measured at 0.2 eV or more had the right sign. The works were compared with those of 62 pairs, mostly from liquid drops on ceramics or glass and then raised by 28% (the median by which the solid metals' calculated surface energies exceed their liquids' measured surface tensions), and were 0.76 J/m² too high on average, most of all on nitrides, SiC and diamond, and their differences were worse than predicting none (1.04 against 0.54 J/m²). The dipole is unchecked. Where two metals' barriers were calculated to differ by 0.65 eV or more, the measured difference was typically a third of that, so a ranking of metals is the calculation's, and may not hold in real contacts. The 25 electron barriers that were calculated at 0.6 eV or less, with 1.5 eV or more for holes, were 0.5 eV too low on average. About a fifth of the library was added after this comparison: most of its magnets, ordered alloys and semimetals, every crystal of over 24 atoms, and those with Pr, Nd or a noble gas. Eleven electron barriers with those metals, seven of them Cr's, were then 0.77 eV off, or 0.43 without Cr on BN, which was 2.2 eV too low. Three more were stopped unfinished.", "properties": {"electron barrier": {"bar": "missed, with an error in a change of substrate of 0.63 eV, against a bar of 0.40 and 1.31 for predicting no change", "least_change_taken_as_resolved": "0.65 eV"}, "hole barrier": {"bar": "missed, with an error in a change of substrate of 0.80 eV, against a bar of 0.40 and 1.71 for predicting no change", "least_change_taken_as_resolved": "0.8 eV"}}, "failed": {"a barrier's change between two metals on one substrate": "an error of 0.44 eV, against a bar of 0.40 and 0.38 for predicting no change", "work of separation": "an error in a change of 1.04 J/m², against a bar of 0.45 and 0.54 for predicting no change"}}, "known_limit": "Against measurements of liquid metals on crystals with a gap, this method's works of separation did worse than predicting no change. They are those of ideal, clean faces, and can be many times the measured ones, above all on diamond, SiC and nitrides.", "warnings": ["Nothing tests how far the two crystals would react in time, or whether this interface could be grown. Other faces, endings or oxygen contents can give very different values."], "caution": "Some of these results are doubtful; see the notes after them.", "substrate": {"formula": "LaAsTe", "space_group": "Pnma", "lattice_lengths_A": [7.898, 4.183, 10.36], "face": "(101)", "cells_in_the_ending": 1, "outer_planes_before_relaxing": "LaTe, Te at 1.2 Å, LaAs at 2.0 Å, As at 2.5 Å", "on_the_relaxed_bare_face": "each element's outermost atom lies at a depth of 0.0 Å for Te, 0.4 Å for La and 2.1 Å for As", "hse06_gap_eV": 0.4, "r2scan_rvv10_gap_without_spin_orbit_coupling_eV": 0.27, "spin_orbit_coupling_included": true, "bare_ionisation_energy_eV": 4.15, "bare_electron_affinity_eV": 3.75}, "film": {"formula": "WB", "space_group": "I4_1/amd", "lattice_lengths_A": [3.123, 3.123, 16.836], "face": "(112)", "cells_in_the_ending": 1, "outer_planes_before_relaxing": "W₂B₂, W₂B₂ at 0.7 Å, W₂B₂ at 2.2 Å, W₂B₂ at 2.9 Å", "on_the_relaxed_bare_face": "each element's outermost atom lies at a depth of 0.0 Å for B and 0.4 Å for W", "note": "The lattice lengths are the unstrained crystal's, and the bare levels the strained film's.", "bare_work_function_eV": 4.89}, "fit": "3 cells of WB(112) on 2 of LaAsTe(101), with [11-1] along [010], in 109.0 Å² and 240 atoms; the film is strained by −1.7% and −3.9% in the plane and +1.8% along its normal", "values": {"electron_barrier_eV": 0.08, "hole_barrier_eV": 0.32, "work_of_separation_J_per_m2": 0.96, "shortest_distance_across_A": 2.7, "interface_dipole_eV": 1.06}, "standard_errors": {"electron_barrier_eV": 0.2, "hole_barrier_eV": 0.2, "interface_dipole_eV": 0.2}, "definitions": {"electron_barrier_eV": "The substrate's conduction edge less the Fermi level.", "hole_barrier_eV": "The Fermi level less the substrate's valence edge.", "work_of_separation_J_per_m2": "The energy to part the interface into two relaxed slabs, with the film still strained.", "shortest_distance_across_A": "The shortest distance between an atom of the substrate and one of the film.", "interface_dipole_eV": "How far joining raises the film's levels against the substrate's, from where a common vacuum level puts them.", "standard_errors": "Rough allowances for tied endings, a field in a slab, charge in r²SCAN's bands or a semimetal's gap on the k-mesh. They aren't statistical, and leave out the method's own error."}, "search": ["the learned potential PET-MAD, with D3's dispersion, relaxed 32 placings, and has a work of separation of 1.07 J/m² for this one", "LaAsTe ends, before relaxing and in one cell of its face, in LaTe, Te at 1.2 Å, LaAs at 2.0 Å, As at 2.5 Å", "WB ends, before relaxing and in one cell of its face, in W₂B₂, W₂B₂ at 0.7 Å, W₂B₂ at 2.2 Å, W₂B₂ at 2.9 Å"], "other_endings": [], "bonding": "shortest distance across 2.70 Å (B–Te, the film's atom first); contacts within 1.17 times their covalent radii and 0.7 Å of both atoms' shortest: W–Te 4.6 per nm² at 2.77–2.99 Å, W–La 3.7 per nm² at 3.05–3.49 Å, B–La 5.5 per nm² at 3.10–3.39 Å", "structure": {"cell_A": [[8.367, 0.0, 0.0], [0.0, 13.027, 0.0], [0.0, 0.0, 51.2]], "symbols": "Te La Te As La As As La As Te La Te Te La Te As La As As La As Te La Te Te La Te As La As As La As Te La Te Te La Te As La As As La As Te La Te Te La Te As La As As La As Te La Te Te La Te As La As As La As Te La Te Te La Te As La As As La As Te La Te Te La Te As La As As La As Te La Te B B W W W W B B B B W W W W B B B B W W W W B B B B W W W W B B B B W W W W B B B B W W W W B B B B W W W W B B B B W W W W B B B B W W W W B B B B W W W W B B B B W W W W B B B B W W W W B B B B W W W W B B B B W W W W B B B B W W W W B B B B W W W W B B B B W W W W B B B B W W W W B B", "substrate_atoms": 96, "positions_from_the_learned_potential_A": [[3.12, 1.3, 6.58], [1.03, 3.66, 7.1], [1.06, 6.74, 7.82], [3.13, 10.32, 8.64], [1.04, 12.83, 8.68], [3.12, 4.44, 9.21], [1.04, 2.94, 9.89], [3.14, 7.63, 10.12], [1.04, 10.19, 10.17], [3.14, 0.51, 11.05], [3.14, 3.69, 12.18], [1.05, 6.17, 12.24], [3.14, 9.54, 12.97], [1.05, 12.01, 13.03], [1.05, 2.14, 14.13], [3.14, 5.56, 14.95], [1.05, 8.07, 14.99], [3.14, 12.71, 15.43], [1.05, 11.23, 16.06], [3.14, 2.85, 16.5], [1.05, 5.35, 16.54], [3.14, 8.78, 17.36], [3.14, 11.93, 18.46], [1.05, 1.38, 18.52], [3.14, 4.75, 19.25], [1.05, 7.22, 19.31], [1.05, 10.38, 20.41], [3.14, 0.77, 21.23], [1.05, 3.28, 21.27], [3.14, 7.92, 21.71], [1.05, 6.44, 22.34], [3.14, 11.09, 22.78], [1.05, 0.56, 22.82], [3.14, 3.99, 23.64], [3.14, 7.14, 24.74], [1.05, 9.62, 24.8], [3.14, 12.99, 25.53], [1.05, 2.43, 25.59], [1.02, 5.64, 26.74], [3.17, 9.14, 27.69], [1.08, 11.55, 27.62], [3.1, 3.14, 27.86], [1.06, 1.64, 28.47], [3.07, 6.48, 29.04], [1.07, 8.95, 29.26], [3.63, 12.32, 30.87], [3.03, 2.43, 30.74], [0.85, 4.7, 30.63], [7.31, 1.3, 6.58], [5.21, 3.66, 7.1], [5.24, 6.74, 7.82], [7.31, 10.32, 8.64], [5.22, 12.83, 8.68], [7.3, 4.44, 9.21], [5.22, 2.94, 9.89], [7.33, 7.63, 10.12], [5.22, 10.19, 10.17], [7.32, 0.51, 11.05], [7.32, 3.69, 12.18], [5.23, 6.17, 12.24], [7.32, 9.54, 12.97], [5.23, 12.01, 13.03], [5.23, 2.14, 14.13], [7.32, 5.56, 14.95], [5.23, 8.07, 14.99], [7.32, 12.71, 15.43], [5.23, 11.23, 16.06], [7.32, 2.85, 16.5], [5.23, 5.35, 16.54], [7.32, 8.78, 17.36], [7.32, 11.93, 18.46], [5.23, 1.38, 18.52], [7.32, 4.75, 19.25], [5.23, 7.22, 19.31], [5.23, 10.38, 20.41], [7.32, 0.77, 21.23], [5.23, 3.28, 21.27], [7.32, 7.92, 21.71], [5.23, 6.44, 22.34], [7.32, 11.09, 22.78], [5.23, 0.56, 22.82], [7.32, 3.99, 23.64], [7.32, 7.14, 24.74], [5.23, 9.62, 24.8], [7.32, 12.99, 25.53], [5.23, 2.43, 25.59], [5.21, 5.66, 26.72], [7.34, 9.14, 27.65], [5.31, 11.59, 27.78], [7.29, 3.08, 27.9], [5.15, 1.67, 28.44], [7.26, 6.54, 29.03], [5.21, 8.96, 29.28], [7.78, 12.05, 30.4], [7.22, 2.13, 30.7], [5.17, 4.77, 30.55], [0.85, 1.7, 44.62], [5.03, 2.82, 44.62], [5.58, 0.64, 44.28], [1.4, 12.57, 44.28], [3.09, 1.68, 43.95], [7.27, 2.84, 43.95], [7.85, 0.71, 44.43], [3.66, 12.5, 44.43], [0.26, 12.54, 42.39], [4.44, 0.66, 42.39], [5.09, 11.52, 42.23], [0.9, 1.69, 42.23], [2.54, 12.56, 41.82], [6.72, 0.64, 41.82], [7.37, 2.81, 41.67], [3.18, 1.71, 41.67], [8.09, 1.71, 40.26], [3.91, 2.81, 40.26], [4.56, 0.64, 40.1], [0.38, 12.56, 40.1], [2.01, 1.72, 39.65], [6.2, 2.81, 39.65], [6.84, 0.63, 39.47], [2.66, 12.57, 39.47], [7.56, 12.57, 38.1], [3.38, 0.64, 38.11], [4.02, 11.49, 37.93], [8.21, 1.7, 37.94], [1.48, 12.56, 37.46], [5.66, 0.63, 37.48], [6.31, 2.81, 37.32], [2.12, 1.71, 37.31], [7.03, 1.7, 35.96], [2.84, 2.81, 35.97], [3.48, 0.63, 35.74], [7.68, 12.56, 35.74], [0.95, 1.69, 35.34], [5.13, 2.83, 35.37], [5.76, 0.63, 35.18], [1.59, 12.56, 35.09], [6.49, 12.53, 33.54], [2.28, 0.66, 33.55], [2.96, 11.48, 33.54], [7.14, 1.7, 33.75], [0.38, 12.55, 33.15], [4.61, 0.66, 33.23], [5.2, 2.8, 33.01], [1.0, 1.68, 32.93], [0.85, 6.04, 44.62], [5.03, 7.17, 44.62], [5.58, 4.98, 44.28], [1.4, 3.89, 44.28], [3.09, 6.02, 43.95], [7.27, 7.18, 43.95], [7.85, 5.05, 44.43], [3.66, 3.81, 44.43], [0.26, 3.86, 42.39], [4.44, 5.0, 42.39], [5.09, 2.83, 42.23], [0.9, 6.03, 42.23], [2.54, 3.88, 41.82], [6.72, 4.98, 41.82], [7.37, 7.15, 41.67], [3.18, 6.05, 41.67], [8.09, 6.05, 40.26], [3.91, 7.15, 40.26], [4.56, 4.98, 40.1], [0.38, 3.88, 40.1], [2.01, 6.06, 39.65], [6.2, 7.15, 39.65], [6.84, 4.98, 39.47], [2.66, 3.88, 39.47], [7.56, 3.89, 38.1], [3.38, 4.98, 38.11], [4.02, 2.81, 37.94], [8.2, 6.06, 37.93], [1.47, 3.88, 37.49], [5.66, 4.99, 37.48], [6.31, 7.16, 37.31], [2.12, 6.06, 37.32], [7.03, 6.06, 35.91], [2.85, 7.16, 35.92], [3.48, 4.99, 35.79], [7.66, 3.88, 35.78], [0.95, 6.04, 35.36], [5.13, 7.16, 35.34], [5.77, 4.98, 35.16], [1.57, 3.88, 35.19], [6.53, 3.83, 33.47], [2.36, 5.02, 33.54], [2.97, 2.82, 33.76], [7.15, 6.04, 33.65], [0.47, 3.86, 33.25], [4.63, 4.99, 33.24], [5.19, 7.16, 32.97], [1.03, 6.06, 33.05], [0.85, 10.39, 44.62], [5.03, 11.51, 44.62], [5.58, 9.32, 44.28], [1.4, 8.23, 44.28], [3.09, 10.36, 43.95], [7.27, 11.53, 43.95], [7.85, 9.4, 44.43], [3.66, 8.15, 44.43], [0.26, 8.2, 42.39], [4.44, 9.35, 42.39], [5.09, 7.17, 42.23], [0.9, 10.37, 42.23], [2.54, 8.22, 41.82], [6.72, 9.33, 41.82], [7.37, 11.5, 41.67], [3.18, 10.39, 41.67], [8.09, 10.39, 40.26], [3.91, 11.5, 40.26], [4.56, 9.33, 40.1], [0.38, 8.22, 40.1], [2.01, 10.4, 39.65], [6.2, 11.49, 39.65], [6.84, 9.32, 39.47], [2.66, 8.22, 39.47], [7.56, 8.23, 38.1], [3.38, 9.32, 38.11], [4.02, 7.16, 37.93], [8.2, 10.4, 37.92], [1.47, 8.23, 37.47], [5.66, 9.33, 37.47], [6.31, 11.5, 37.3], [2.12, 10.4, 37.3], [7.03, 10.39, 35.89], [2.84, 11.5, 35.89], [3.49, 9.34, 35.73], [7.68, 8.23, 35.73], [0.96, 10.4, 35.3], [5.12, 11.51, 35.32], [5.77, 9.34, 35.18], [1.59, 8.22, 35.16], [6.55, 8.14, 33.13], [2.35, 9.36, 33.24], [2.96, 7.17, 33.65], [7.12, 10.35, 33.6], [0.44, 8.2, 33.27], [4.64, 9.31, 33.29], [5.23, 11.48, 33.02], [1.01, 10.35, 32.96]], "relaxed_positions_A": [[3.12, 1.3, 6.58], [1.03, 3.66, 7.1], [1.06, 6.74, 7.82], [3.13, 10.32, 8.64], [1.04, 12.83, 8.68], [3.12, 4.44, 9.21], [1.04, 2.94, 9.89], [3.14, 7.63, 10.12], [1.04, 10.19, 10.17], [3.14, 0.51, 11.05], [3.14, 3.69, 12.18], [1.05, 6.17, 12.24], [3.14, 9.54, 12.97], [1.05, 12.01, 13.03], [1.05, 2.14, 14.13], [3.14, 5.56, 14.95], [1.05, 8.07, 14.99], [3.14, 12.71, 15.43], [1.05, 11.23, 16.06], [3.14, 2.85, 16.5], [1.05, 5.35, 16.54], [3.14, 8.78, 17.36], [3.14, 11.93, 18.46], [1.05, 1.38, 18.52], [3.14, 4.75, 19.25], [1.05, 7.22, 19.31], [1.05, 10.38, 20.41], [3.14, 0.77, 21.23], [1.05, 3.28, 21.27], [3.14, 7.92, 21.71], [1.05, 6.44, 22.34], [3.14, 11.09, 22.78], [1.05, 0.56, 22.82], [3.14, 3.99, 23.64], [3.14, 7.14, 24.74], [1.05, 9.62, 24.8], [3.14, 12.99, 25.53], [1.05, 2.43, 25.59], [1.02, 5.61, 26.73], [3.17, 9.12, 27.59], [1.08, 11.59, 27.64], [3.1, 3.18, 27.86], [1.06, 1.65, 28.49], [3.07, 6.46, 29.05], [1.06, 8.95, 29.19], [3.74, 12.25, 30.92], [3.04, 2.4, 30.77], [0.85, 4.7, 30.69], [7.31, 1.3, 6.58], [5.21, 3.66, 7.1], [5.24, 6.74, 7.82], [7.31, 10.32, 8.64], [5.22, 12.83, 8.68], [7.3, 4.44, 9.21], [5.22, 2.94, 9.89], [7.33, 7.63, 10.12], [5.22, 10.19, 10.17], [7.32, 0.51, 11.05], [7.32, 3.69, 12.18], [5.23, 6.17, 12.24], [7.32, 9.54, 12.97], [5.23, 12.01, 13.03], [5.23, 2.14, 14.13], [7.32, 5.56, 14.95], [5.23, 8.07, 14.99], [7.32, 12.71, 15.43], [5.23, 11.23, 16.06], [7.32, 2.85, 16.5], [5.23, 5.35, 16.54], [7.32, 8.78, 17.36], [7.32, 11.93, 18.46], [5.23, 1.38, 18.52], [7.32, 4.75, 19.25], [5.23, 7.22, 19.31], [5.23, 10.38, 20.41], [7.32, 0.77, 21.23], [5.23, 3.28, 21.27], [7.32, 7.92, 21.71], [5.23, 6.44, 22.34], [7.32, 11.09, 22.78], [5.23, 0.56, 22.82], [7.32, 3.99, 23.64], [7.32, 7.14, 24.74], [5.23, 9.62, 24.8], [7.32, 12.99, 25.53], [5.23, 2.43, 25.59], [5.2, 5.62, 26.72], [7.33, 9.13, 27.57], [5.31, 11.63, 27.81], [7.29, 3.11, 27.9], [5.15, 1.68, 28.47], [7.26, 6.5, 29.02], [5.22, 8.95, 29.21], [7.81, 12.03, 30.41], [7.25, 2.11, 30.75], [5.16, 4.77, 30.61], [0.86, 1.67, 44.7], [5.04, 2.79, 44.7], [5.59, 0.61, 44.36], [1.41, 12.54, 44.36], [3.09, 1.65, 44.03], [7.28, 2.81, 44.03], [7.85, 0.68, 44.51], [3.67, 12.46, 44.51], [0.27, 12.51, 42.47], [4.45, 0.63, 42.47], [5.09, 11.48, 42.31], [0.91, 1.66, 42.31], [2.55, 12.53, 41.9], [6.73, 0.61, 41.9], [7.37, 2.78, 41.75], [3.19, 1.68, 41.75], [8.1, 1.67, 40.34], [3.92, 2.78, 40.34], [4.57, 0.61, 40.18], [0.38, 12.53, 40.18], [2.02, 1.68, 39.73], [6.2, 2.77, 39.73], [6.85, 0.6, 39.55], [2.67, 12.53, 39.55], [7.57, 12.54, 38.18], [3.38, 0.6, 38.18], [4.03, 11.46, 38.01], [8.22, 1.68, 38.01], [1.49, 12.53, 37.52], [5.68, 0.59, 37.54], [6.33, 2.77, 37.38], [2.14, 1.67, 37.36], [7.05, 1.66, 35.99], [2.86, 2.78, 36.01], [3.5, 0.59, 35.8], [7.69, 12.51, 35.77], [0.96, 1.65, 35.38], [5.15, 2.8, 35.42], [5.77, 0.59, 35.23], [1.61, 12.53, 35.15], [6.52, 12.48, 33.52], [2.31, 0.62, 33.56], [2.96, 11.42, 33.58], [7.14, 1.66, 33.78], [0.38, 12.53, 33.21], [4.61, 0.61, 33.3], [5.2, 2.76, 33.06], [1.0, 1.66, 32.99], [0.86, 6.01, 44.7], [5.04, 7.13, 44.7], [5.59, 4.95, 44.36], [1.41, 3.85, 44.36], [3.09, 5.99, 44.03], [7.28, 7.15, 44.03], [7.85, 5.02, 44.51], [3.67, 3.78, 44.51], [0.27, 3.83, 42.47], [4.45, 4.97, 42.47], [5.09, 2.8, 42.31], [0.91, 6.0, 42.31], [2.55, 3.84, 41.9], [6.73, 4.95, 41.9], [7.37, 7.12, 41.75], [3.19, 6.02, 41.75], [8.1, 6.02, 40.34], [3.92, 7.12, 40.34], [4.57, 4.95, 40.18], [0.38, 3.84, 40.18], [2.02, 6.02, 39.73], [6.2, 7.12, 39.73], [6.85, 4.94, 39.55], [2.67, 3.85, 39.55], [7.57, 3.85, 38.18], [3.38, 4.95, 38.18], [4.03, 2.77, 38.01], [8.22, 6.03, 38.01], [1.49, 3.85, 37.55], [5.68, 4.95, 37.55], [6.33, 7.12, 37.36], [2.14, 6.03, 37.37], [7.05, 6.02, 35.97], [2.86, 7.13, 35.98], [3.5, 4.97, 35.85], [7.68, 3.85, 35.84], [0.95, 6.0, 35.41], [5.14, 7.12, 35.41], [5.8, 4.95, 35.23], [1.6, 3.86, 35.24], [6.57, 3.82, 33.45], [2.39, 4.99, 33.55], [2.99, 2.79, 33.8], [7.16, 6.05, 33.69], [0.47, 3.84, 33.32], [4.65, 4.93, 33.33], [5.21, 7.12, 33.03], [1.05, 6.02, 33.03], [0.86, 10.35, 44.7], [5.04, 11.47, 44.7], [5.59, 9.29, 44.36], [1.41, 8.19, 44.36], [3.09, 10.33, 44.03], [7.28, 11.49, 44.03], [7.85, 9.36, 44.51], [3.67, 8.12, 44.51], [0.27, 8.17, 42.47], [4.45, 9.31, 42.47], [5.09, 7.14, 42.31], [0.91, 10.34, 42.31], [2.55, 8.19, 41.9], [6.73, 9.29, 41.9], [7.37, 11.46, 41.75], [3.19, 10.36, 41.75], [8.1, 10.36, 40.34], [3.92, 11.46, 40.34], [4.57, 9.29, 40.18], [0.38, 8.18, 40.18], [2.02, 10.37, 39.73], [6.2, 11.46, 39.73], [6.85, 9.28, 39.55], [2.67, 8.19, 39.55], [7.57, 8.19, 38.18], [3.38, 9.29, 38.18], [4.03, 7.12, 38.01], [8.21, 10.37, 38.0], [1.49, 8.2, 37.54], [5.67, 9.29, 37.53], [6.33, 11.45, 37.36], [2.14, 10.37, 37.36], [7.04, 10.35, 35.97], [2.86, 11.46, 35.95], [3.5, 9.3, 35.8], [7.7, 8.2, 35.81], [0.97, 10.36, 35.39], [5.13, 11.47, 35.4], [5.78, 9.29, 35.23], [1.6, 8.19, 35.23], [6.6, 8.14, 32.91], [2.39, 9.29, 33.03], [2.96, 7.16, 33.69], [7.13, 10.28, 33.65], [0.45, 8.19, 33.33], [4.66, 9.25, 33.34], [5.22, 11.43, 33.08], [1.02, 10.33, 33.0]], "largest_force_eV_per_A": 0.079}, "notes_on_the_results": {"warnings": ["The Fermi level has reached r²SCAN's own conduction band, whose carriers hold it back, so the barriers are less sure. The edges are read just behind the relaxed atoms.", "The comparison with measurements had no search of the whole zone, and took every spin–orbit shift from r²SCAN, so it doesn't test how the edges of LaAsTe are found here."]}, "run_times": ["structure search with the learned potential PET-MAD and D3 (240 atoms): 428 s on 16 vCPUs (AMD EPYC).", "r²SCAN+rVV10 potentials and edges of a bulk crystal in our DFT code (12 atoms): 10 s on 16 vCPUs (Intel Xeon).", "HSE06 band edges of a bulk crystal in our DFT code (12 atoms): 24 s on 16 vCPUs (AMD EPYC).", "r²SCAN+rVV10 relaxation of a slab in our DFT code, 3 runs (96 to 240 atoms): 205 to 3,648 s each on 16 vCPUs (AMD EPYC, Intel Xeon).", "r²SCAN+rVV10 single point of a slab in our DFT code (240 atoms): 639 s on 60 vCPUs (Intel Xeon).", "r²SCAN+rVV10 single point of a slab in our DFT code, 2 runs (96 to 144 atoms): 126 to 199 s each on 16 vCPUs (Intel Xeon).", "HSE06 band edges of LaAsTe, at listed points and over the zone, in our DFT code (12 atoms): 36 s on 16 vCPUs (AMD EPYC).", "HSE06 band edges of LaAsTe over the zone, without and with spin–orbit coupling, each started from r²SCAN, in our DFT code (12 atoms): 912 s on 16 vCPUs (Intel Xeon)."]}